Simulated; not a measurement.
{"formula": "Na2ZrPoO6", "space_group": "R-3", "property": "band gap", "method": {"name": "HSE06, without phonons or spin–orbit coupling, but for the values that name the coupling", "program": "dft", "known_error": "In our tests on 150 semiconductors to which it gave 1 to 4 eV, HSE06 missed the measured gap by 0.3 eV on average, and was up to about 1 eV too narrow in ionic ones."}, "notes": ["The change that spin–orbit coupling makes to the gap is from HSE06 made self-consistent with it.", "Coordinates of k are in the reciprocal axes of the conventional cell.", "The remaining notes are on the crystal's structure and ground state.", "Nearly all the compounds of Po from which the hull is built are copies of like elements' compounds, so a missing competing phase is likelier than usual."], "values": {"band_gap_eV": 2.65, "gap_type": "indirect", "valence_top_at": "Γ", "conduction_bottom_at": "zone-boundary point k = (0, 0.5, 1)", "least_direct_gap_eV": 2.89, "least_direct_gap_at": "zone-boundary point k = (0, 0.5, 1)", "band_gap_with_spin_orbit_eV": 2.69, "least_direct_gap_with_spin_orbit_eV": 2.93}, "structure": {"cell": {"a": 5.64, "c": 13.966}, "sites": [["Na", "6c", 0, 0, 0.2539], ["Zr", "3a", 0, 0, 0], ["Po", "3b", 0, 0, 0.5], ["O", "18f", 0.0067, 0.4181, 0.25]], "relaxed_in": "r²SCAN", "starting_structure": "a guess, made by putting other elements into another crystal's structure, with its cell estimated from like compounds, by learned potentials and a fit to DFT's volumes"}, "ground_state": {"method": "r²SCAN", "program": "dft", "energy_above_hull_meV_per_atom": 28, "band_gap_eV": 1.65, "band_gap_with_spin_orbit_eV": 1.69, "magnetic_order": "none"}, "run_times": {"this_property": ["HSE06 single point (10 atoms, 4×4×4 k-mesh): 13 s on 16 vCPUs (Intel Xeon).", "HSE06 single point with band energies (10 atoms, 3×3×3 k-mesh, bands at 1 k-point): 15 s on 16 vCPUs (Intel Xeon).", "HSE06+SOC single point with band energies (10 atoms, 3×3×3 k-mesh, bands at 1 k-point): 53 s on 16 vCPUs (Intel Xeon).", "Together these used 22 vCPU-minutes."]}}